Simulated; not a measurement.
{"title": "Diffusion of B through Hf, as an interstitial", "series": ["B in elemental metals, between the sites", "Light impurities in Hf, between the sites"], "method": "Plane-wave PAW DFT in VASP 6.6.1, in a neutral periodic cell of the ideal crystal, of fixed size, with no spin–orbit coupling. The supercells have no spin, though PBEsol tested the guest's main structures for a moment. The learned potentials PET-MAD-S 1.6 and PET-OMat-S 1.0 proposed structures and shaped the optimiser's steps, and give none of the values. r²SCAN relaxed them with quicker settings: a coarse 2×2×2 k-mesh, a smearing of 0.2 eV, a cutoff of 400 eV, and softer PAW datasets, some with fewer semicore shells. Those also gave the guest's force constants, by central differences with the host held still. Its final energies are single points at 500 eV, with the recommended or harder datasets, on a 5×5×4 mesh in the coarse mesh's density (Harris's energy), extrapolated from a smearing of 0.1 eV to none. For those each structure was given any symmetry that it had within 0.1 Å, and stretched to those datasets' lattice, which was relaxed at 800 eV. r²SCAN+rVV10, PBEsol and RPBE gave single points at those structures on the coarse mesh, stretched to each one's own lattice (for r²SCAN+rVV10 only to first order, by the pressure), and take r²SCAN's correction for the mesh and its force constants. Each relaxed its own gases and elements.", "search": "Between them the potentials found 5 forms and tried 42 paths. r²SCAN's runs on those that could matter numbered 9 for single points, 1 for relaxations and 2 for searches for saddles. Each new saddle that converged was followed down to its ends. Twenty random cases were searched again, harder and from another seed but with the same potentials. They gave no path that was over 0.02 eV (1%) lower. The guest may push out a host atom that stays near, but the crystal has no other defect. In a real film, grain boundaries are often much faster than the lattice.", "definitions": "A migration barrier is the highest saddle of the lowest path found on which the guest can travel without end in those directions, over its lowest form. Directions are on the conventional cell's three axes. The diffusivity is a lone interstitial's, from harmonic transition-state theory for each hop found, summed over the crystal's network of them. It counts only the guest's own vibrations, and leaves out the host's, tunnelling, recrossing, expansion, melting and changes of phase. The theory fails where a barrier is under a few kT, and an error of 0.1 eV is 0.75 decades at 400 °C. The activation energy and D₀ are those of the tangent to ln D against 1/kT. The permeability is the interstitials' steady flux times a film's thickness, with 1 bar of each named gas on one side and no guest on the other. It assumes a dilute solution, surfaces in equilibrium with the gases, and that no compound of the guest forms, so under a reactive gas it's only a coefficient, to be scaled down to the guest's real activity. A relaxation volume is the defect's swelling of the crystal at a fixed shape: the rise in the cell's pressure times its volume, over the bulk modulus for an even scaling of the perfect crystal. A free crystal's can differ much where the crystal is anisotropic or its atoms shift under pressure, and a small one even in sign. The strain energy is roughly what the even swelling would release, and hasn't been taken off.", "known_errors": "The main method was set against measurements of B, C, N or O in metals, few of which are the metals of chips: 17 activation energies were off by 11% on average (0.16 eV, at worst 0.59, and 8 too high), and their changes between hosts by 43%, with the right sign in 26 of the 27 large ones; 14 diffusivities were off by 1.3 decades on average (at worst 2.8, and 2 too high). That missed our marks for the diffusivities. Any other quantity here is unchecked. In tests, a still finer mesh moved barriers by up to 0.04 eV (3%) in eight cases, harder datasets at 600 eV by up to 0.01 eV (1%) in six, and a self-consistent density by as much in five. The fine mesh's own correction can be 0.2 eV (about 10%), so the path that the coarse one chose may not be quite the lowest. The cell's size wasn't tested. Relaxation volumes come from the coarse mesh, and were up to 12% off for five interstitials, and probably about 20% for copper's vacancy, though one doubtful test gave 50%. A hop that seemed to lie well under the highest had only one single point, which can miss its top.", "host": {"name": "Hf", "structure": "hexagonal close-packed", "space_group": "P6_3/mmc (194)", "r²SCAN lattice constants, Å": [3.193, 3.193, 5.037], "r²SCAN bulk modulus, under a uniform stretch with no relaxation, GPa": 114, "supercell": "96 sites, about 13 Å or more from their images"}, "values": {"migration barrier within the (0 0 1) plane, eV": {"static": {"r²SCAN": 2.16, "r²SCAN+rVV10": 2.15, "PBEsol": 1.91, "RPBE": 2.07}, "with zero-point energies": {"r²SCAN": 2.12, "r²SCAN+rVV10": 2.11, "PBEsol": 1.87, "RPBE": 2.04}}, "migration barrier in all three dimensions, eV": {"static": {"r²SCAN": 2.21, "r²SCAN+rVV10": 2.2, "PBEsol": 1.99, "RPBE": 2.13}, "with zero-point energies": {"r²SCAN": 2.17, "r²SCAN+rVV10": 2.16, "PBEsol": 1.95, "RPBE": 2.09}}, "agreement": "r²SCAN, r²SCAN+rVV10, PBEsol and RPBE put the lowest static barrier from 1.91 to 2.16 eV, a spread of 12% of r²SCAN's value.", "diffusivity in the fastest direction": {"direction, in r²SCAN at 400 °C": "within the (0 0 1) plane", "log₁₀ D, with D in m²/s": {"100 °C": {"r²SCAN": -34.6, "r²SCAN+rVV10": -34.5, "PBEsol": -31.3, "RPBE": -33.5}, "400 °C": {"r²SCAN": -21.7, "r²SCAN+rVV10": -21.6, "PBEsol": -19.8, "RPBE": -21.0}, "800 °C": {"r²SCAN": -15.7, "r²SCAN+rVV10": -15.6, "PBEsol": -14.5, "RPBE": -15.3}}, "activation energy at 400 °C, eV": {"r²SCAN": 2.15, "r²SCAN+rVV10": 2.14, "PBEsol": 1.91, "RPBE": 2.07}, "log₁₀ D₀ at 400 °C, with D₀ in m²/s": {"r²SCAN": -5.6, "r²SCAN+rVV10": -5.6, "PBEsol": -5.6, "RPBE": -5.6}}, "diffusivity in the slowest direction": {"direction, in r²SCAN at 400 °C": "along [0 0 1]", "log₁₀ D, with D in m²/s": {"100 °C": {"r²SCAN": -35.4, "r²SCAN+rVV10": -35.3, "PBEsol": -32.5, "RPBE": -34.4}, "400 °C": {"r²SCAN": -22.2, "r²SCAN+rVV10": -22.1, "PBEsol": -20.6, "RPBE": -21.6}, "800 °C": {"r²SCAN": -16.1, "r²SCAN+rVV10": -16.0, "PBEsol": -15.0, "RPBE": -15.7}}, "activation energy at 400 °C, eV": {"r²SCAN": 2.2, "r²SCAN+rVV10": 2.19, "PBEsol": 1.99, "RPBE": 2.12}, "log₁₀ D₀ at 400 °C, with D₀ in m²/s": {"r²SCAN": -5.7, "r²SCAN+rVV10": -5.7, "PBEsol": -5.7, "RPBE": -5.7}}, "log₁₀ of the permeability in the fastest direction, in atoms m⁻¹ s⁻¹": {"under B₂H₆ and H₂": {"100 °C": {"r²SCAN": 9.0, "r²SCAN+rVV10": 10.0, "PBEsol": 9.8, "RPBE": 8.8}, "400 °C": {"r²SCAN": 17.6, "r²SCAN+rVV10": 18.1, "PBEsol": 18.0, "RPBE": 17.4}, "800 °C": {"r²SCAN": 21.7, "r²SCAN+rVV10": 22.0, "PBEsol": 21.9, "RPBE": 21.6}}}}, "the lowest form, in r²SCAN": {"form": "The guest lies 2.23 Å from the nearest site, which is one of Hf.", "guest's nearest atoms' distances, Å": {"Hf": [2.3, 2.3, 2.3, 2.3, 2.3, 2.3]}, "guest's Bader charge, e": -2.15, "guest's Bader volume, Å³": 14.8, "quanta of the guest's vibrations, meV": [71, 71, 74], "relaxation volume, Å³": 10.7, "strain energy of the fixed cell, eV": 0.02, "atoms around the guest (x y z from it, Å)": "Hf 0.00 1.87 -1.34; Hf -1.62 -0.93 -1.34; Hf 1.62 -0.93 -1.34; Hf -1.62 0.93 1.34; Hf 1.62 0.93 1.34; Hf 0.00 -1.87 1.34; Hf -3.21 1.86 -1.29; Hf 3.21 1.86 -1.29"}, "the highest saddle for travel within the (0 0 1) plane, in r²SCAN": {"on a hop in which": "the guest moves 3.19 Å", "form": "The guest lies 1.56 Å from the nearest site, which is one of Hf.", "guest's nearest atoms' distances, Å": {"Hf": [2.21, 2.21, 2.47, 2.47, 2.47, 2.47]}, "guest's Bader charge, e": -2.04, "guest's Bader volume, Å³": 15.8, "quanta of the guest's vibrations across the path, meV": [56, 86], "relaxation volume, Å³": 9.8, "strain energy of the fixed cell, eV": 0.02, "atoms around the guest (x y z from it, Å)": "Hf 0.00 -1.33 -1.76; Hf 0.00 1.33 1.76; Hf -1.51 1.63 -1.09; Hf 1.51 1.63 -1.09; Hf 1.51 -1.63 1.09; Hf -1.51 -1.63 1.09; Hf 3.23 -0.98 -1.31; Hf -3.23 -0.98 -1.31"}, "the highest saddle for travel in all three dimensions, in r²SCAN": {"on a hop in which": "the guest moves 1.73 Å", "form": "The guest lies 1.64 Å from the nearest site, which is one of Hf.", "guest's nearest atoms' distances, Å": {"Hf": [2.17, 2.17, 2.34, 2.51, 2.53, 2.78]}, "guest's Bader charge, e": -1.9, "guest's Bader volume, Å³": 15.5, "quanta of the guest's vibrations across the path, meV": [48, 90], "relaxation volume, Å³": 9.9, "strain energy of the fixed cell, eV": 0.02, "atoms around the guest (x y z from it, Å)": "Hf -0.97 1.90 0.42; Hf 1.16 -1.79 0.42; Hf -0.76 -0.44 -2.17; Hf 2.14 1.23 0.45; Hf -2.18 -1.26 0.29; Hf -0.59 -0.34 2.69; Hf 0.78 2.36 -2.11; Hf 2.43 -0.50 -2.11"}, "path": {"about": "These hops can be repeated without end, with any steps between forms that differ by under 0.35 Å, which are taken to have no barrier and aren't listed. Energies here are r²SCAN's with the quicker settings, which can be 0.1 eV or more off, over form A, which is the lowest. A form with no energy wasn't fully relaxed in DFT, and its shape may be a learned potential's.", "forms": {"A": {"energy, eV": 0.0, "form": "The guest lies 2.23 Å from the nearest site, which is one of Hf.", "guest's nearest atoms' distances, Å": {"Hf": [2.3, 2.3, 2.3, 2.3, 2.3, 2.3]}}}, "hops": [{"from": "A", "to": "A", "in which": "the guest moves 3.19 Å", "top, eV": 2.11}]}, "run_times": ["a perfect crystal, relaxed in r²SCAN in VASP, 4 runs (2 to 12 atoms): 111 to 417 s each on 32 vCPUs (AMD EPYC, Intel Xeon).", "a perfect crystal, relaxed in PBEsol in VASP, 3 runs (2 to 12 atoms): 123 to 209 s each on 32 vCPUs (AMD EPYC, Intel Xeon).", "a perfect crystal, relaxed in RPBE in VASP, 3 runs (2 to 12 atoms): 101 to 324 s each on 32 vCPUs (AMD EPYC).", "a perfect crystal, relaxed in r²SCAN+rVV10 in VASP, 3 runs (2 to 12 atoms): 176 to 400 s each on 32 vCPUs (AMD EPYC, Intel Xeon).", "a reference gas, relaxed in r²SCAN in VASP, with its vibrations, 2 runs (2 to 8 atoms): 197 to 926 s each on 16 vCPUs (AMD EPYC).", "a reference gas, relaxed in PBEsol in VASP, with its vibrations, 2 runs (2 to 8 atoms): 195 to 347 s each on 16 vCPUs (AMD EPYC).", "a reference gas, relaxed in RPBE in VASP, with its vibrations, 2 runs (2 to 8 atoms): 90 to 338 s each on 16 vCPUs (AMD EPYC).", "a reference gas, relaxed in r²SCAN+rVV10 in VASP, with its vibrations, 2 runs (2 to 8 atoms): 550 to 2,376 s each on 16 vCPUs (AMD EPYC).", "single points in r²SCAN and r²SCAN+rVV10 in VASP, with Bader charges by critic2, and r²SCAN's levels on the fine mesh, 4 runs (96 to 97 atoms): 5,173 to 11,296 s each on 32 vCPUs (AMD EPYC, Intel Xeon).", "a PBEsol single point in VASP, on the coarse mesh, 4 runs (96 to 97 atoms): 1,531 to 1,921 s each on 16 vCPUs (AMD EPYC).", "a RPBE single point in VASP, on the coarse mesh, 4 runs (96 to 97 atoms): 1,542 to 1,932 s each on 16 vCPUs (AMD EPYC, Intel Xeon).", "a search for forms and paths with the learned potential PET-MAD-S 1.6, which only proposes structures (97 atoms): 373 s on 8 vCPUs (AMD EPYC).", "a search for forms and paths with the learned potential PET-OMat-S 1.0, which only proposes structures (97 atoms): 274 s on 8 vCPUs (Intel Xeon).", "the choice of the next runs, with any further paths from the learned potential PET-MAD-S 1.6, 4 runs: 1 to 3 s each on 4 vCPUs (AMD EPYC).", "a r²SCAN single point in VASP, to screen a proposed structure, 9 runs (97 atoms): 1,304 to 4,008 s each on 16 vCPUs (AMD EPYC, Intel Xeon).", "a r²SCAN relaxation in VASP, with the guest's force constants (97 atoms): 3,190 s on 32 vCPUs (AMD EPYC).", "a r²SCAN search for a saddle in VASP, with the guest's force constants and a descent to its ends, 2 runs (97 atoms): 7,963 to 10,108 s each on 32 vCPUs (AMD EPYC).", "PBEsol single points in VASP, with and without spin, 2 runs (97 atoms): 1,975 to 2,149 s each on 16 vCPUs (AMD EPYC)."]}